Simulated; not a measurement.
{"series": "Adsorption of W(NtBu)2(NMe2)2 on H-ended Si", "what_changes": "the face", "about": "These values are gathered from the members' own records, and the series may have further members that aren't given here. A pair of members is compared in the methods that have both. The methods disagree on it if two put it in opposite orders, each by more than any stated margin, and it's otherwise too close to tell if one is within that margin. Signs are counted likewise. A percentage is null where the mean size is within the margin. Agreement between methods doesn't show that they're right.", "quantities": [{"quantity": "adsorption energy, in eV", "methods_and_checks": ["Plane-wave PAW DFT, with one adsorbate in a periodic slab's cell. A learned potential proposed the poses, r²SCAN+rVV10 relaxed the best, and the other functionals took its lowest structure, which they relaxed again on metals and left as it was elsewhere, so another form may be lower in them. Each value is for the lowest structure found in which the adsorbate stays whole, counted from the clean slab and the free adsorbate, and is negative for binding. A member that reacted in every start, or in effect in its lowest structure, is missing. Reactions weren't searched for and no barrier was calculated, so a member with no remark on a lower product may be only metastable too. Members can also differ in their cell, as each one's coverage shows, and unlike surfaces in their slab's thickness and in how fully they're ended."], "members": [{"member": "Si(100)-(2×1), with one H on each dimer atom", "note": "0.4 per nm²; no bond to the surface; its class is unchecked against measurements", "r²SCAN+rVV10": -0.68, "rev-vdW-DF2": -0.63, "RPBE-D3": -0.64, "HSE06-D3": -0.86, "ωB97M-V": -0.85}, {"member": "Si(110), with one H on each top Si atom", "note": "0.6 per nm²; no bond to the surface; its class is unchecked against measurements", "r²SCAN+rVV10": -0.64, "rev-vdW-DF2": -0.64, "RPBE-D3": -0.64, "HSE06-D3": -0.8, "ωB97M-V": -0.78}, {"member": "Si(111), with one H on each top Si atom", "note": "0.7 per nm²; no bond to the surface; its class is unchecked against measurements", "r²SCAN+rVV10": -0.57, "rev-vdW-DF2": -0.57, "RPBE-D3": -0.59, "HSE06-D3": -0.76, "ωB97M-V": -0.73}], "agreement": {"margin": 0.05, "all methods": {"on_each_member's_sign": {"agree": 3, "disagree": 0}, "on_each_pair's_order": {"agree": 0, "disagree": 0, "too_close_to_tell": 3}}, "rev-vdW-DF2 against r²SCAN+rVV10": {"on_each_member's_sign": {"agree": 3, "disagree": 0}, "on_each_pair's_order": {"agree": 2, "disagree": 0, "too_close_to_tell": 1}, "mean_difference": 0.0167, "mean_absolute_difference_as_percent_of_the_mean_size": 2.6, "mean_absolute_difference_in_changes_between_members_as_percent_of_their_mean_size": 45.5}, "RPBE-D3 against r²SCAN+rVV10": {"on_each_member's_sign": {"agree": 3, "disagree": 0}, "on_each_pair's_order": {"agree": 0, "disagree": 0, "too_close_to_tell": 3}, "mean_difference": 0.00667, "mean_absolute_difference_as_percent_of_the_mean_size": 3.2, "mean_absolute_difference_in_changes_between_members_as_percent_of_their_mean_size": 54.5}, "HSE06-D3 against r²SCAN+rVV10": {"on_each_member's_sign": {"agree": 3, "disagree": 0}, "on_each_pair's_order": {"agree": 1, "disagree": 0, "too_close_to_tell": 2}, "mean_difference": -0.177, "mean_absolute_difference_as_percent_of_the_mean_size": 28.0, "mean_absolute_difference_in_changes_between_members_as_percent_of_their_mean_size": 27.3}, "ωB97M-V against r²SCAN+rVV10": {"on_each_member's_sign": {"agree": 3, "disagree": 0}, "on_each_pair's_order": {"agree": 1, "disagree": 0, "too_close_to_tell": 2}, "mean_difference": -0.157, "mean_absolute_difference_as_percent_of_the_mean_size": 24.9, "mean_absolute_difference_in_changes_between_members_as_percent_of_their_mean_size": 27.3}}}]}